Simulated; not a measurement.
{"formula": "Ta3FeAl2C", "space_group": "Fd-3m", "property": "orbital make-up of the electronic states", "method": {"name": "r²SCAN, with Löwdin's projections of the states", "program": "our DFT code", "known_error": "In our tests on 61 crystals, our DFT code and VASP agreed within 0.05 eV on a centre and 1 point on a share nine times in ten, but another choice of orbitals often changes a share by 10 to 60% of itself, and typically moves a centre by 0.1 eV, or by 0.3 for an early metal's d and 0.7 for a metal's p."}, "notes": ["Our DFT code projects the states on free atoms' orbitals, made orthogonal by Löwdin's method, and our own script averages over energy, so counts and shares are approximate.", "A shell's centre is the mean energy of the middle 80% of its filled states, over all its element's atoms, and its marks are the means around their 10% and 90% points. Its count includes its share of the bonds, so a formally empty shell has one too.", "Energies are from the Fermi level, and states are counted down to −12 eV, or −17 for Ta 5d, Al 3p and C 2p. A shell may have gaps between its marks, so its centre is a mean and needn't be a level. Weight in a distant band can pull a mark far out, and the centre too.", "Densities of states are of both spins, and are converged to about 5%, except beside narrow peaks and in dips. Those at the Fermi level are averaged over about 0.1 eV, so beside a steep edge they take in its tail.", "The rest of the states lies in shells that aren't named, such as most elements' outer s, or in no orbital, as between the atoms. Most metals' empty p shells aren't projected on, so their neighbours' counts and shares take in part of that weight.", "These states are calculated without spin–orbit coupling, which would split Ta 5d.", "The remaining notes are on the crystal's structure and ground state.", "r²SCAN can give a metal moments that are too large, or that the real one lacks, and can choose the wrong order."], "values": {"filled_shells": {"Ta 5d": {"electrons_per_atom": 4.0, "centre_eV": -2.92, "lower_mark_eV": -6.8, "upper_mark_eV": -0.8}, "Fe 3d": {"electrons_per_atom": 6.9, "centre_eV": -2.16, "lower_mark_eV": -3.8, "upper_mark_eV": -0.6}, "Al 3p": {"electrons_per_atom": 2.5, "centre_eV": -3.49, "lower_mark_eV": -7.4, "upper_mark_eV": -1.0}, "C 2p": {"electrons_per_atom": 3.3, "centre_eV": -4.71, "lower_mark_eV": -6.7, "upper_mark_eV": -2.7}}, "states_at_the_fermi_level_per_eV_per_atom": 0.23, "mean_states_per_eV_per_atom_in_ranges_from_the_fermi_level": {"−1.5 to 0 eV": 0.64, "−0.3 to 0 eV": 0.32, "0 to 0.3 eV": 0.3, "0 to 1.5 eV": 0.49}, "shares_at_the_fermi_level_percent": {"Ta 5d": 46, "Fe 3d": 36, "Al 3p": 8, "C 2p": 4, "the rest": 6}, "states_at_the_fermi_level_per_eV_per_atom_of_its_element": {"Ta 5d": 0.25, "Fe 3d": 0.58, "Al 3p": 0.068, "C 2p": 0.067}}, "structure": {"origin_choice": 2, "cell": {"a": 11.573}, "sites": [["Ta", "48f", 0.433, 0.125, 0.125], ["Fe", "16c", 0, 0, 0], ["Al", "32e", 0.2073, 0.2073, 0.2073], ["C", "16d", 0.5, 0.5, 0.5]], "relaxed_in": "r²SCAN", "starting_structure": "a guess, made by putting other elements into another crystal's structure, and relaxing or resizing it with learned potentials"}, "ground_state": {"method": "r²SCAN", "program": "our DFT code", "energy_above_hull_meV_per_atom": 0, "magnetic_order": "antiferromagnetic"}, "notes_on_the_results": {"notes": ["Within 1.5 eV of the Fermi level the density of states, per eV and atom and averaged over about 0.1 eV, is highest (1.01) at −1.45 eV. Within 1.5 eV of the Fermi level it is lowest (0.23) at +0.05 eV."]}, "run_times": {"this_property": ["Our DFT code, r²SCAN single point with density of states (28 atoms, 6×6×6 k-mesh, 12×12×12 k-mesh for the density of states, spin-polarised): 5.9 min on 16 vCPUs (AMD EPYC)."]}}